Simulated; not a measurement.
{"property": "energy of slip along a plane", "host": "Hf", "host_structure": "hcp", "slip": "slip by 1/3[1 -1 0 0] on (0 0 0 1)", "condition": "−2% of biaxial strain", "series": ["The slip by 1/3[1 -1 0 0] on (0 0 0 1) in hcp Hf, by biaxial strain"], "definition": "It's the generalised stacking-fault energy: the excess over the perfect crystal, for each unit of area, as the crystal above a plane slips on that below. Its highest value is the unstable fault energy, and isn't a dislocation's Peierls barrier. On the straight path the atoms and the cell relax only along the normal. No atom relaxes along the vector, and the plane keeps its smallest cell, so a lower route may exist. The strain lies in the fault's plane, and the crystal is free along the normal.", "method": "r²SCAN, with plane waves and PAW, in a leaning periodic cell of 8 atoms with no vacuum, and one slip plane in its 20 Å. The learned potential PET-MAD mapped 77 shifts, up to 0.7 Å to either side of the straight path, in the unstrained neutral crystal. It found no route over 4% lower, and r²SCAN's top fell by under 2% when it was shaken and freed sideways. The plane waves faded out smoothly about a cutoff of 330 eV, with Gaussian smearing of 0.2 eV, and energies are taken to zero width. It was relaxed on 15×15×3 k-points, and its energy is on 27×27×5. The DFT code's search for lower electronic states ran on each final structure, and included magnetic ones. PBEsol, RPBE and LDA repeated the highest points and the end as single points on r²SCAN's structures, at 300, 300 and 300 eV. The structures were scaled by 0.989 for PBEsol, 1.012 for RPBE and 0.977 for LDA, which brings the pure host to that functional's own volume. There is no spin–orbit coupling, and no vibration or temperature. Neighbours are listed out to 3.81 Å, or to 1.22 times the nearest one's distance if that is more.", "known_errors": "The energy of slip hasn't been checked against measurements. Cells half as long again moved six curves' tops by 0.3% on average. A search on a wider grid, with about four times the points, found no lower unbroken path for any of 20 curves drawn at random. The effect of strain or of carriers hasn't been checked against measurements.", "doubts": ["Some of these results are doubtful; see the notes after them."], "geometry_r2SCAN": {"vector_in_the_printed_cells_ang": [0.0, 1.81, 0.0], "its_length_ang": 1.81, "gap_between_the_atomic_planes_ang": 2.557}, "straight_path": {"highest_energy_mJ_per_m2": {"r2SCAN": 490, "PBEsol": 400, "RPBE": 408, "LDA": 374}, "agreement": "The methods agree on the sign. They span 116, or 28% of their mean size.", "its_share_of_the_vector": 0.67, "steepest_slope_r2SCAN_GPa": 6.33, "curve_r2SCAN": {"share_of_the_vector": [0.1, 0.2, 0.3, 0.4, 0.5, 0.6, 0.67, 0.7, 0.8, 0.9, 1.0], "energy_mJ_per_m2": [33.6, 120, 230, 333, 419, 475, 490, 484, 425, 358, 331], "restoring_stress_GPa": [3.38, 5.35, 5.62, 4.92, 3.7, 1.61, -0.62, -1.59, -3.56, -2.66, 0.0], "expansion_along_the_normal_ang": [0.0, 0.02, 0.04, 0.06, 0.09, 0.1, 0.1, 0.1, 0.09, 0.09, 0.09], "largest_moment_muB": [0.0, 0.0, 0.0, 0.0, 0.0, 0.17, 0.0, 0.0, 0.0, 0.0, 0.0], "shortest_distance_across_the_plane_ang": ["Hf–Hf 3.09", "Hf–Hf 3.08", "Hf–Hf 3.09", "Hf–Hf 3.10", "Hf–Hf 3.11", "Hf–Hf 3.13", "Hf–Hf 3.13", "Hf–Hf 3.12", "Hf–Hf 3.11", "Hf–Hf 3.12", "Hf–Hf 3.16"]}, "at_the_highest_point_r2SCAN": {"on_the_coarser_mesh_mJ_per_m2": 489, "nearest_inequivalent_atoms": [{"element": "Hf", "height_ang": -3.87, "neighbours_ang": "3 Hf at 3.108, 6 Hf at 3.135, 3 Hf at 3.149"}, {"element": "Hf", "height_ang": -1.34, "neighbours_ang": "3 Hf at 3.108, 2 Hf at 3.127, 6 Hf at 3.135, 1 Hf at 3.608"}], "cell_ang": [[3.135, 0.0, 0.0], [1.567, 2.715, 0.0], [0.0, 1.213, 20.557]], "atoms_ang": ["Hf 1.567 0.905 1.229", "Hf 3.135 1.810 3.780", "Hf 1.567 0.905 6.356", "Hf 3.135 1.810 8.883", "Hf 1.567 2.117 11.571", "Hf 3.135 3.022 14.098", "Hf 1.567 2.117 16.675", "Hf 3.135 3.022 19.226"]}}, "energy_at_the_straight_path's_end_mJ_per_m2": {"r2SCAN": 331, "PBEsol": 311, "RPBE": 277, "LDA": 317}, "perfect_crystal_r2SCAN": {"space_group": "P6_3/mmc (194)", "unstrained_cell_to_which_the_indices_refer": {"a_ang": 3.198, "b_ang": 3.198, "c_ang": 5.047, "alpha": 90.0, "beta": 90.0, "gamma": 120.0}, "bulk_modulus_at_fixed_shape_and_sites_GPa": 110, "stress_xx_yy_zz_GPa_tension_positive": [-4.7, -4.7, 0.0], "atoms": [{"element": "Hf", "neighbours_ang": "12 Hf at 3.133"}]}, "notes_on_the_results": {"doubts": ["r²SCAN gave atoms moments of up to 0.17 μB, though the host isn't a magnet. It tends to overstate metals' magnetism."]}, "run_times": ["r²SCAN relaxation of the perfect crystal, in the DFT code (2 atoms): 20 s on 8 vCPUs (AMD EPYC).", "a search of paths of slip on the learned potential PET-MAD (6 atoms): 25 s on 16 vCPUs (AMD EPYC).", "r²SCAN single points of the perfect crystal, in the DFT code (8 atoms): 119 s on 8 vCPUs (Intel Xeon).", "r²SCAN relaxations and single points along a slip, in the DFT code, 3 runs (8 atoms): 276 to 2,083 s each on 16 vCPUs (Intel Xeon 6975P-C).", "PBEsol search for the perfect crystal's volume, in the DFT code (2 atoms): 12 s on 8 vCPUs (Intel Xeon).", "PBEsol single points on r²SCAN's structures, in the DFT code (8 atoms): 180 s on 16 vCPUs (AMD EPYC 9755).", "RPBE search for the perfect crystal's volume, in the DFT code (2 atoms): 15 s on 8 vCPUs (Intel Xeon).", "RPBE single points on r²SCAN's structures, in the DFT code (8 atoms): 147 s on 16 vCPUs (Intel Xeon 6975P-C).", "LDA search for the perfect crystal's volume, in the DFT code (2 atoms): 11 s on 8 vCPUs (Intel Xeon).", "LDA single points on r²SCAN's structures, in the DFT code (8 atoms): 129 s on 16 vCPUs (Intel Xeon 6975P-C)."]}